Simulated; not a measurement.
{"material": "amorphous La₅₃Si₂₈Al₁₉ oxide", "family": "silicate, aluminate and oxynitride glasses", "design": {"Al": 19, "Mg": 0, "Sr": 0, "La": 53, "Y": 0, "Sc": 0, "Ta": 0, "Ti": 0, "nitrogen": 0}, "nominal_atomic_percent": {"La": 20.08, "Si": 10.61, "Al": 7.2, "O": 62.12}, "method": "One small cell of this glass, which a learned potential quenched from the melt. r²SCAN in the DFT code relaxed the atoms without spin, in a cell whose volume the potential had set, and HSE06 was run on the result. A gap lies between a cell's highest filled and lowest empty levels at Γ, so tail and defect states count. The formation energy is from the elements' crystals and O₂ and N₂ molecules, with no correction. The quench is many orders of magnitude faster than any real melt's, and the glass has no hydrogen or pores, so a deposited film may be denser or lighter. This composition may crystallise or unmix when it is really melted.", "check_against_measurements": "None of these values has been checked against measurements.", "atoms_in_the_cell": {"Al": 5, "La": 17, "O": 51, "Si": 9}, "shows_crystalline_order": false, "formation_energy_ev_per_atom": -3.436, "r2scan_gap_ev": 4.204, "hse06_gap_ev": 5.332, "relaxation": {"converged": true, "steps": 7, "energy_change_ev": -0.11, "largest_force_left_ev_per_angstrom": 0.046}, "structure_from_the_learned_potential": {"cubic_cell_side_angstrom": 10.716, "positions_angstrom": {"Al": [[2.273, 6.803, 1.12], [6.752, 8.607, 9.374], [9.799, 10.112, 6.01], [7.054, 9.935, 4.622], [9.345, 8.285, 3.756]], "La": [[0.017, 1.401, 3.784], [9.263, 3.07, 7.053], [6.124, 7.897, 1.78], [5.388, 4.152, 6.66], [3.675, 9.896, 10.35], [7.316, 0.584, 0.663], [9.932, 8.435, 10.49], [1.07, 5.43, 4.891], [8.099, 6.971, 6.895], [5.85, 0.349, 7.319], [7.598, 4.291, 10.157], [4.416, 7.713, 6.334], [7.791, 5.18, 3.711], [1.73, 0.769, 7.469], [1.333, 5.021, 8.887], [3.447, 10.057, 3.218], [4.873, 3.349, 1.916]], "O": [[6.241, 10.355, 9.474], [4.494, 5.989, 8.137], [4.258, 1.868, 0.168], [7.599, 8.65, 3.531], [8.535, 5.798, 1.296], [4.256, 7.776, 3.805], [5.49, 5.215, 10.604], [2.184, 0.624, 5.017], [0.596, 6.277, 0.704], [6.941, 2.844, 1.189], [7.711, 4.705, 7.762], [1.446, 0.364, 2.127], [3.785, 0.89, 8.581], [2.777, 5.871, 2.563], [5.421, 5.674, 2.799], [0.31, 2.057, 0.527], [2.727, 8.47, 1.307], [7.053, 2.077, 6.169], [8.074, 9.82, 6.096], [2.73, 9.146, 7.902], [6.498, 6.022, 5.545], [0.21, 9.36, 7.139], [3.079, 3.449, 8.956], [5.647, 2.689, 8.654], [6.282, 3.327, 4.028], [9.361, 6.895, 4.852], [8.715, 1.994, 9.674], [7.579, 8.882, 0.366], [0.38, 2.33, 8.576], [0.119, 4.727, 6.826], [10.276, 1.081, 6.113], [7.414, 0.776, 3.787], [0.774, 7.414, 8.79], [10.171, 9.719, 4.33], [5.383, 9.93, 5.196], [5.178, 10.001, 1.643], [10.371, 5.048, 2.985], [6.163, 8.447, 7.637], [3.065, 6.219, 10.364], [1.241, 10.444, 10.175], [3.709, 5.487, 5.004], [1.872, 7.279, 6.34], [1.655, 3.076, 4.489], [3.833, 1.845, 3.422], [5.236, 7.75, 10.08], [9.78, 10.558, 0.991], [10.069, 4.194, 9.974], [8.29, 7.682, 9.047], [3.779, 2.409, 6.114], [8.804, 2.997, 4.476], [10.01, 7.674, 2.256]], "Si": [[4.189, 2.341, 9.32], [4.583, 6.239, 9.743], [10.083, 6.075, 1.794], [2.949, 2.094, 4.765], [1.384, 8.256, 7.546], [0.573, 0.436, 0.761], [10.22, 2.57, 9.927], [7.34, 2.217, 4.556], [4.054, 6.171, 3.571]]}}, "structure_relaxed_by_dft": {"cubic_cell_side_angstrom": 10.716, "positions_angstrom": {"Al": [[2.29, 6.802, 1.115], [6.751, 8.637, 9.39], [9.813, 10.11, 5.978], [7.071, 9.931, 4.611], [9.368, 8.286, 3.74]], "La": [[0.034, 1.395, 3.768], [9.269, 3.076, 7.064], [6.135, 7.872, 1.767], [5.41, 4.14, 6.654], [3.668, 9.887, 10.342], [7.28, 0.584, 0.712], [9.936, 8.455, 10.496], [1.087, 5.435, 4.879], [8.106, 7.004, 6.903], [5.854, 0.325, 7.321], [7.544, 4.282, 10.142], [4.462, 7.689, 6.309], [7.787, 5.192, 3.716], [1.725, 0.771, 7.459], [1.334, 5.026, 8.914], [3.442, 10.032, 3.217], [4.824, 3.358, 1.922]], "O": [[6.224, 10.372, 9.499], [4.536, 5.983, 8.151], [4.272, 1.834, 0.171], [7.622, 8.657, 3.511], [8.551, 5.84, 1.245], [4.257, 7.77, 3.773], [5.468, 5.234, 10.652], [2.187, 0.589, 4.997], [0.612, 6.247, 0.688], [6.891, 2.887, 1.237], [7.686, 4.695, 7.73], [1.473, 0.376, 2.094], [3.787, 0.878, 8.572], [2.805, 5.86, 2.544], [5.437, 5.659, 2.815], [0.273, 2.063, 0.542], [2.723, 8.467, 1.304], [7.082, 2.049, 6.199], [8.097, 9.787, 6.081], [2.725, 9.148, 7.898], [6.453, 6.106, 5.567], [0.227, 9.371, 7.112], [3.033, 3.411, 9.013], [5.624, 2.729, 8.687], [6.274, 3.343, 4.116], [9.369, 6.894, 4.846], [8.664, 2.003, 9.751], [7.584, 8.898, 0.382], [0.312, 2.245, 8.587], [0.184, 4.704, 6.821], [10.277, 1.08, 6.082], [7.437, 0.801, 3.812], [0.754, 7.415, 8.755], [10.193, 9.728, 4.301], [5.401, 9.91, 5.187], [5.178, 10.0, 1.643], [10.346, 5.044, 2.976], [6.15, 8.493, 7.655], [3.067, 6.241, 10.343], [1.196, 10.436, 10.169], [3.699, 5.48, 4.984], [1.87, 7.29, 6.306], [1.678, 3.048, 4.466], [3.861, 1.808, 3.433], [5.24, 7.765, 10.093], [9.775, 10.563, 1.025], [10.039, 4.18, 9.91], [8.317, 7.794, 9.027], [3.767, 2.373, 6.119], [8.801, 3.026, 4.491], [10.056, 7.666, 2.253]], "Si": [[4.176, 2.322, 9.334], [4.593, 6.252, 9.752], [10.09, 6.073, 1.778], [2.961, 2.056, 4.76], [1.386, 8.253, 7.521], [0.559, 0.442, 0.759], [10.182, 2.561, 9.937], [7.35, 2.227, 4.594], [4.068, 6.166, 3.562]]}}, "run_times": ["a learned potential's quench at 7 K/ps in LAMMPS, 4 melts to a run, 4 runs (399 to 401 atoms): 2,780 to 2,839 s each on 4 vCPUs (AMD EPYC).", "a learned potential's quench of 6 small cells in LAMMPS (79 atoms): 216 s on 4 vCPUs (AMD EPYC).", "r²SCAN relaxation, 6 runs (79 to 82 atoms): 27 to 76 s each on 16 vCPUs (AMD EPYC).", "r²SCAN single point, 6 runs (79 to 82 atoms): 9 to 14 s each on 16 vCPUs (AMD EPYC, Intel Xeon).", "HSE06 single point, 6 runs (79 to 82 atoms): 19 to 27 s each on 16 vCPUs (AMD EPYC, Intel Xeon)."]}